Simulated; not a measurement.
{"formula": "Hf2Co3Cu4", "space_group": "Fmmm", "property": "Bader charges", "method": {"name": "r²SCAN, with Bader's analysis of the density", "program": "our DFT code", "known_error": "In our tests on over 100 crystals, our DFT code's and VASP's mean charges of an element differed by 0.01 e in the median, and by about 0.3 e at most, in perchlorates, where our DFT code's match a calculation with all the electrons."}, "notes": ["A Bader charge is not an oxidation state: in a salt it's usually smaller, and in an alloy it also counts how the atoms share the space.", "Our own script averages the atoms' charges, and gives any maximum of the density on a bond between two like atoms of a non-metal or metalloid to those atoms.", "Electrons between the atoms, as in an electride, count as an atom's unless the density has a maximum there.", "The values leave out spin–orbit coupling.", "The remaining notes are on the crystal's structure and ground state.", "r²SCAN can give a metal moments that are too large, or that the real one lacks, and can choose the wrong order."], "structure": {"cell": {"a": 4.651, "b": 8.194, "c": 12.466}, "sites": [["Hf", "8i", 0, 0, 0.3754], ["Co", "4a", 0, 0, 0], ["Co", "8e", 0.25, 0.25, 0], ["Cu", "16m", 0, 0.1615, 0.1745]], "relaxed_in": "r²SCAN", "starting_structure": "a guess, made by putting other elements into another crystal's structure, and relaxing or resizing it with learned potentials"}, "values": {"mean_charges_e": {"Hf": 1.62, "Co": -0.46, "Cu": -0.47}, "mean_basin_volumes_Å3": {"Hf": 13.2, "Co": 12.4, "Cu": 13.7}}, "ground_state": {"method": "r²SCAN", "program": "our DFT code", "energy_above_hull_meV_per_atom": 0, "magnetic_order": "ferromagnetic"}, "run_times": {"this_property": ["Our DFT code, r²SCAN single point with Bader charges (9 atoms, 768 k-points, spin-polarised): 43 s on 16 vCPUs (AMD EPYC)."]}}